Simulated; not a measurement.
{"material": "Pm-3m NbO(110) on Fddd InOF(101)", "family": "metals on semiconductors and insulators", "design": {"substrate": "InOF", "film": "NbO", "fit": 1}, "method": "One abrupt interface between two stoichiometric slabs in vacuum, at 0 K, with the film strained to the substrate. Indices are on the axes of each space group's standard setting. Each crystal was relaxed beforehand in r²SCAN+rVV10 in VASP. The learned potential PET-MAD ranked its faces and endings, and with D3 chose the arrangement, and but for magnetic metals and some other magnets set the film's thinning and inner displacements and each slab's far face, which DFT holds as they are. r²SCAN+rVV10 in our DFT code (PAW, 480 eV, dipole correction) relaxed up to 6 Å on each side of the interface, and the same atoms of each slab alone, for up to three pairs of endings. The values are those of the pair with the highest work of separation less the cost of its two cuts, which is the potential's less what the bare slabs gain in DFT. Band edges are those of the unstrained bulk crystals in HSE06, plus any spin–orbit shift from r²SCAN in VASP, lined up by the atoms' potentials in each slab's middle, and followed to the interface along any field there.", "check_against_measurements": {"summary": "The barriers were compared with published measurements on 249 pairs, whatever face was measured and with a pair's two barriers related by its measured gap, and were 0.45 eV off for electrons and 0.53 for holes (root mean square), with the largest misses on wide gaps. Their differences between two substrates under one metal beat predicting none, though for electrons only narrowly without the gaps of over 5 eV, but those between two metals on one substrate didn't: they were 0.44 eV off against 0.38, though 70% of those measured at 0.2 eV or more had the right sign. The works were compared with those of 62 pairs, mostly from liquid drops on ceramics or glass and then raised by 28% (the median by which the solid metals' calculated surface energies exceed their liquids' measured surface tensions), and were 0.76 J/m² too high on average, most of all on nitrides, SiC and diamond, and their differences were worse than predicting none (1.04 against 0.54 J/m²). The dipole is unchecked. Where two metals' barriers were calculated to differ by 0.65 eV or more, the measured difference was typically a third of that, so a ranking of metals is the calculation's, and may not hold in real contacts. The 25 electron barriers that were calculated at 0.6 eV or less, with 1.5 eV or more for holes, were 0.5 eV too low on average. About a fifth of the library was added after this comparison: most of its magnets, ordered alloys and semimetals, every crystal of over 24 atoms, and those with Pr, Nd or a noble gas. Eleven electron barriers with those metals, seven of them Cr's, were then 0.77 eV off, or 0.43 without Cr on BN, which was 2.2 eV too low. Three more were stopped unfinished.", "properties": {"electron barrier": {"bar": "missed, with an error in a change of substrate of 0.63 eV, against a bar of 0.40 and 1.31 for predicting no change", "least_change_taken_as_resolved": "0.65 eV"}, "hole barrier": {"bar": "missed, with an error in a change of substrate of 0.80 eV, against a bar of 0.40 and 1.71 for predicting no change", "least_change_taken_as_resolved": "0.8 eV"}}, "failed": {"a barrier's change between two metals on one substrate": "an error of 0.44 eV, against a bar of 0.40 and 0.38 for predicting no change", "work of separation": "an error in a change of 1.04 J/m², against a bar of 0.45 and 0.54 for predicting no change"}}, "known_limit": "Against measurements of liquid metals on crystals with a gap, this method's works of separation did worse than predicting no change. They are those of ideal, clean faces, and can be many times the measured ones, above all on diamond, SiC and nitrides. Our DFT code often warns that a k-mesh, which is shifted off Γ, lacks the crystal's symmetry. For 107 bulk crystals with that warning, the HSE06 gaps were within 0.1 eV of VASP's. Its effect on the slabs is untested.", "warnings": ["Nothing tests how far the two crystals would react in time, or whether this interface could be grown. Other faces, endings or oxygen contents can give very different values."], "caution": "Some of these results are doubtful; see the notes after them.", "substrate": {"formula": "InOF", "space_group": "Fddd", "lattice_lengths_A": [7.045, 8.39, 10.218], "face": "(101)", "cells_in_the_ending": 1, "outer_planes_before_relaxing": "F, O₂ at 0.7 Å, In₄F₂ at 1.5 Å, O₂ at 2.2 Å (the cut goes through a plane of F₂, and leaves it partly filled, with F)", "on_the_relaxed_bare_face": "each element's outermost atom lies at a depth of 0.0 Å for F, 0.6 Å for O and 1.2 Å for In", "hse06_gap_eV": 3.14, "r2scan_rvv10_gap_without_spin_orbit_coupling_eV": 2.12, "spin_orbit_coupling_included": true, "bare_ionisation_energy_eV": 8.41, "bare_electron_affinity_eV": 5.27}, "film": {"formula": "NbO", "space_group": "Pm-3m", "lattice_lengths_A": [4.208, 4.208, 4.208], "face": "(110)", "cells_in_the_ending": 1, "outer_planes_before_relaxing": "NbO, NbO at 1.5 Å, Nb₂O₂ at 3.0 Å (the cut goes through a plane of Nb₂O₂, and leaves it partly filled, with NbO)", "on_the_relaxed_bare_face": "each element's outermost atom lies at a depth of 0.0 Å for O and 0.4 Å for Nb", "note": "The lattice lengths are the unstrained crystal's, and the bare levels the strained film's.", "bare_work_function_eV": 2.61}, "fit": "2 cells of NbO(110) on 1 of InOF(101), with [1-10] along [10-1], in 52.1 Å² and 132 atoms; the film is strained by +4.3% and −0.3% in the plane and −2.1% along its normal", "values": {"electron_barrier_eV": -0.68, "hole_barrier_eV": 3.82, "work_of_separation_J_per_m2": 2.13, "shortest_distance_across_A": 1.98, "interface_dipole_eV": -1.98}, "standard_errors": {"electron_barrier_eV": 0.68, "hole_barrier_eV": 0.68, "interface_dipole_eV": 0.68}, "definitions": {"electron_barrier_eV": "The substrate's conduction edge less the Fermi level.", "hole_barrier_eV": "The Fermi level less the substrate's valence edge.", "work_of_separation_J_per_m2": "The energy to part the interface into two relaxed slabs, with the film still strained.", "shortest_distance_across_A": "The shortest distance between an atom of the substrate and one of the film.", "interface_dipole_eV": "How far joining raises the film's levels against the substrate's, from where a common vacuum level puts them.", "standard_errors": "Rough allowances for tied endings, a field in a slab, charge in r²SCAN's bands or a semimetal's gap on the k-mesh. They aren't statistical, and leave out the method's own error."}, "search": ["the learned potential PET-MAD, with D3's dispersion, relaxed 32 placings, and has a work of separation of 2.34 J/m² for this one", "InOF ends, before relaxing and in one cell of its face, in F, O₂ at 0.7 Å, In₄F₂ at 1.5 Å, O₂ at 2.2 Å (the cut goes through a plane of F₂, and leaves it partly filled, with F)", "NbO ends, before relaxing and in one cell of its face, in NbO, NbO at 1.5 Å, Nb₂O₂ at 3.0 Å (the cut goes through a plane of Nb₂O₂, and leaves it partly filled, with NbO)"], "other_endings": [], "bonding": "shortest distance across 1.98 Å (Nb–F, the film's atom first); contacts within 1.17 times their covalent radii and 0.7 Å of both atoms' shortest: Nb–F 5.8 per nm² at 1.98–2.27 Å, Nb–O 5.8 per nm² at 2.02–2.12 Å, O–In 3.8 per nm² at 2.29–2.36 Å", "structure": {"cell_A": [[6.206, 0.0, 0.0], [0.0, 8.39, 0.0], [0.0, 0.0, 46.08]], "symbols": "F O O In In In In F F O O F F O O In In In In F F O O F F O O In In In In F F O O F F O O In In In In F F O O F F O O In In In In F F O O F F O O In In In In F F O O F F O O In In In In F F O O F Nb O Nb O Nb Nb O O Nb O Nb Nb O O Nb O Nb Nb O O Nb O Nb O Nb O Nb O Nb Nb O O Nb O Nb Nb O O Nb O Nb Nb O O Nb O Nb O", "substrate_atoms": 84, "positions_from_the_learned_potential_A": [[1.41, 7.46, 6.86], [1.52, 2.11, 7.44], [4.69, 8.34, 7.47], [2.55, 3.74, 8.24], [5.91, 6.76, 8.11], [2.68, 0.33, 8.06], [5.84, 1.6, 8.29], [0.92, 5.07, 7.89], [4.14, 5.06, 7.81], [0.79, 0.04, 9.11], [3.88, 2.13, 8.91], [0.13, 3.18, 9.67], [3.12, 7.16, 9.53], [5.75, 6.26, 10.22], [2.62, 4.21, 10.3], [0.7, 7.97, 11.12], [3.8, 2.51, 11.07], [0.67, 4.62, 11.14], [3.79, 5.9, 11.08], [5.34, 1.06, 11.1], [2.33, 1.0, 11.16], [4.91, 4.21, 11.89], [1.83, 6.29, 11.9], [4.34, 7.34, 12.55], [1.24, 3.15, 12.55], [3.74, 2.1, 13.2], [0.64, 0.0, 13.2], [4.89, 3.78, 14.0], [1.79, 6.71, 14.0], [4.89, 0.42, 14.0], [1.79, 1.68, 14.0], [3.34, 5.24, 14.0], [0.24, 5.24, 14.0], [2.94, 0.0, 14.79], [6.04, 2.1, 14.79], [2.34, 3.15, 15.45], [5.45, 7.34, 15.45], [1.75, 6.29, 16.1], [4.85, 4.2, 16.1], [2.9, 7.97, 16.9], [6.0, 2.52, 16.9], [2.9, 4.61, 16.9], [6.0, 5.87, 16.9], [1.34, 1.05, 16.9], [4.45, 1.05, 16.9], [0.94, 4.2, 17.69], [4.05, 6.29, 17.69], [0.34, 7.34, 18.35], [3.45, 3.15, 18.35], [5.95, 2.1, 19.0], [2.85, 0.0, 19.0], [0.9, 3.78, 19.8], [4.0, 6.71, 19.8], [0.9, 0.42, 19.8], [4.0, 1.68, 19.8], [5.55, 5.24, 19.8], [2.45, 5.24, 19.8], [5.15, 0.0, 20.59], [2.05, 2.1, 20.59], [4.55, 3.15, 21.25], [1.45, 7.34, 21.25], [3.96, 6.31, 21.92], [0.85, 4.14, 21.95], [5.15, 7.97, 22.63], [2.2, 2.56, 22.65], [5.09, 4.63, 22.64], [2.02, 5.81, 22.57], [3.46, 0.85, 22.72], [0.46, 1.12, 22.96], [3.17, 4.24, 23.56], [0.08, 6.3, 23.4], [2.43, 6.95, 24.45], [5.54, 3.27, 24.27], [2.19, 2.06, 24.78], [5.01, 0.01, 24.83], [3.19, 3.73, 25.9], [0.27, 6.72, 25.4], [3.08, 0.24, 25.62], [0.18, 1.68, 25.18], [1.18, 4.83, 26.01], [4.88, 5.3, 25.68], [1.1, 0.05, 26.25], [3.86, 1.02, 27.39], [3.01, 6.73, 27.34], [2.52, 0.36, 38.81], [2.24, 2.46, 39.22], [1.2, 2.47, 37.49], [4.1, 0.36, 37.66], [5.65, 0.35, 36.26], [2.56, 0.36, 36.2], [2.55, 2.46, 36.02], [5.6, 2.45, 36.4], [4.23, 2.47, 34.73], [1.03, 0.36, 34.73], [2.63, 0.36, 33.28], [5.74, 0.36, 33.26], [5.73, 2.46, 33.27], [2.63, 2.45, 33.28], [1.13, 2.45, 31.8], [4.16, 0.38, 31.84], [5.71, 0.35, 30.38], [2.54, 0.37, 30.42], [2.64, 2.45, 30.19], [5.66, 2.47, 30.42], [4.35, 2.47, 28.78], [1.1, 0.38, 29.03], [5.79, 0.36, 27.75], [5.98, 2.46, 27.32], [2.52, 4.55, 38.81], [2.24, 6.65, 39.22], [1.2, 6.66, 37.49], [4.1, 4.55, 37.66], [5.65, 4.55, 36.26], [2.56, 4.55, 36.2], [2.55, 6.65, 36.02], [5.6, 6.64, 36.4], [4.23, 6.67, 34.73], [1.03, 4.56, 34.73], [2.63, 4.55, 33.28], [5.74, 4.56, 33.26], [5.73, 6.65, 33.27], [2.63, 6.65, 33.28], [1.12, 6.66, 31.81], [4.16, 4.54, 31.83], [5.66, 4.57, 30.31], [2.6, 4.54, 30.33], [2.59, 6.65, 30.28], [5.69, 6.64, 30.47], [4.23, 6.6, 28.9], [1.07, 4.56, 28.96], [5.8, 4.55, 27.63], [5.77, 6.69, 27.54]], "relaxed_positions_A": [[1.41, 7.46, 6.86], [1.52, 2.11, 7.44], [4.69, 8.34, 7.47], [2.55, 3.74, 8.24], [5.91, 6.76, 8.11], [2.68, 0.33, 8.06], [5.84, 1.6, 8.29], [0.92, 5.07, 7.89], [4.14, 5.06, 7.81], [0.79, 0.04, 9.11], [3.88, 2.13, 8.91], [0.13, 3.18, 9.67], [3.12, 7.16, 9.53], [5.75, 6.26, 10.22], [2.62, 4.21, 10.3], [0.7, 7.97, 11.12], [3.8, 2.51, 11.07], [0.67, 4.62, 11.14], [3.79, 5.9, 11.08], [5.34, 1.06, 11.1], [2.33, 1.0, 11.16], [4.91, 4.21, 11.89], [1.83, 6.29, 11.9], [4.34, 7.34, 12.55], [1.24, 3.15, 12.55], [3.74, 2.1, 13.2], [0.64, 0.0, 13.2], [4.89, 3.78, 14.0], [1.79, 6.71, 14.0], [4.89, 0.42, 14.0], [1.79, 1.68, 14.0], [3.34, 5.24, 14.0], [0.24, 5.24, 14.0], [2.94, 0.0, 14.79], [6.04, 2.1, 14.79], [2.34, 3.15, 15.45], [5.45, 7.34, 15.45], [1.75, 6.29, 16.1], [4.85, 4.2, 16.1], [2.9, 7.97, 16.9], [6.0, 2.52, 16.9], [2.9, 4.61, 16.9], [6.0, 5.87, 16.9], [1.34, 1.05, 16.9], [4.45, 1.05, 16.9], [0.94, 4.2, 17.69], [4.05, 6.29, 17.69], [0.34, 7.34, 18.35], [3.45, 3.15, 18.35], [5.95, 2.1, 19.0], [2.85, 0.0, 19.0], [0.9, 3.78, 19.8], [4.0, 6.71, 19.8], [0.9, 0.42, 19.8], [4.0, 1.68, 19.8], [5.55, 5.24, 19.8], [2.45, 5.24, 19.8], [5.15, 0.0, 20.59], [2.05, 2.1, 20.59], [4.55, 3.15, 21.25], [1.45, 7.34, 21.25], [3.95, 6.31, 21.91], [0.84, 4.15, 21.92], [5.12, 7.97, 22.67], [2.16, 2.56, 22.69], [5.08, 4.63, 22.67], [2.02, 5.82, 22.61], [3.43, 0.84, 22.68], [0.4, 1.17, 22.94], [3.15, 4.25, 23.59], [0.07, 6.3, 23.42], [2.43, 6.95, 24.51], [5.58, 3.33, 24.31], [2.18, 2.02, 24.8], [5.0, 0.0, 24.86], [3.15, 3.74, 25.92], [0.26, 6.72, 25.44], [3.08, 0.25, 25.71], [0.15, 1.68, 25.23], [1.18, 4.86, 26.1], [4.89, 5.3, 25.79], [1.09, 0.05, 26.32], [3.93, 0.93, 27.51], [3.01, 6.75, 27.42], [2.52, 0.36, 38.9], [2.24, 2.46, 39.32], [1.2, 2.48, 37.58], [4.1, 0.36, 37.75], [5.65, 0.36, 36.36], [2.56, 0.37, 36.29], [2.55, 2.47, 36.11], [5.61, 2.46, 36.5], [4.23, 2.48, 34.82], [1.03, 0.37, 34.83], [2.63, 0.36, 33.37], [5.74, 0.37, 33.36], [5.73, 2.47, 33.36], [2.63, 2.46, 33.37], [1.12, 2.48, 31.89], [4.16, 0.38, 31.95], [5.65, 0.36, 30.49], [2.58, 0.38, 30.48], [2.63, 2.47, 30.3], [5.68, 2.48, 30.48], [4.35, 2.44, 28.89], [1.07, 0.42, 29.15], [5.83, 0.32, 27.82], [5.97, 2.48, 27.41], [2.52, 4.56, 38.9], [2.24, 6.66, 39.32], [1.2, 6.67, 37.58], [4.1, 4.56, 37.75], [5.65, 4.55, 36.36], [2.56, 4.56, 36.29], [2.55, 6.66, 36.11], [5.61, 6.65, 36.5], [4.23, 6.67, 34.82], [1.03, 4.57, 34.83], [2.63, 4.56, 33.37], [5.74, 4.56, 33.36], [5.73, 6.66, 33.36], [2.63, 6.66, 33.37], [1.12, 6.66, 31.91], [4.16, 4.55, 31.92], [5.67, 4.58, 30.42], [2.58, 4.55, 30.44], [2.58, 6.65, 30.36], [5.71, 6.66, 30.53], [4.23, 6.62, 28.98], [1.04, 4.56, 29.05], [5.81, 4.54, 27.7], [5.8, 6.69, 27.62]], "largest_force_eV_per_A": 0.071}, "notes_on_the_results": {"warnings": ["InOF's bare levels, and so the dipole, are those of its partly filled plane, and may be far from a real surface's. So may the line-up, where the crystals hardly bond.", "The Fermi level has reached r²SCAN's own conduction band, whose carriers hold it back, so the barriers are less sure. The edges are read just behind the relaxed atoms.", "A negative barrier's size isn't reliable, since the edges were corrected after the charge had settled, and the k-mesh misses the band's extremum. It means that there is little or no barrier, and that the other is about the gap.", "The joined cell has rearranged, moving an atom of O in InOF by 1.6 Å, and another search could end elsewhere.", "The crystals have begun to react or mix, and the values include that. These atoms have lost at least half of their shortest bonds to their own crystal, and are bonded to the other: 1 O of InOF (from In to Nb)."]}, "run_times": ["structure search with the learned potential PET-MAD and D3 (132 atoms): 418 s on 16 vCPUs (AMD EPYC).", "r²SCAN+rVV10 potentials and edges of a bulk crystal in our DFT code (12 atoms): 18 s on 16 vCPUs (AMD EPYC).", "HSE06 band edges of a bulk crystal in our DFT code (12 atoms): 10 s on 16 vCPUs (AMD EPYC).", "r²SCAN+rVV10 relaxation of a slab in our DFT code, 3 runs (48 to 132 atoms): 65 to 448 s each on 16 vCPUs (AMD EPYC, Intel Xeon).", "r²SCAN+rVV10 single point of a slab in our DFT code, 3 runs (48 to 132 atoms): 19 to 176 s each on 16 vCPUs (AMD EPYC)."]}